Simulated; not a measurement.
{"formula": "Sc2Ga2Te", "space_group": "R-3m", "property": "plasma frequency and Fermi velocity", "method": {"name": "r²SCAN", "program": "The DFT code and BoltzTraP2 26.3.1", "known_error": "In our tests on 28 metals, its plasma frequencies missed the measured ones by 13% in the median and were mostly too high, most of all in the magnets Fe and FeSn, at 1.7 and 2.6 times the measured."}, "notes": ["BoltzTraP2 interpolated the bands from 213 irreducible k-points. The sums over the Fermi surface are at 300 K, without spin–orbit coupling. The plasma frequency is Drude's, unscreened. All electrons are taken to have one mean free path λ, which isn't calculated. Correlations that make electrons heavier are left out."], "structure": {"cell": {"a": 4.054, "c": 22.518}, "sites": [["Sc", "6c", 0, 0, 0.4156], ["Ga", "6c", 0, 0, 0.1828], ["Te", "3a", 0, 0, 0]], "relaxed_in": "r²SCAN", "starting_structure": "a guess, made by putting other elements into another crystal's structure, and relaxing or resizing it with learned potentials"}, "values": {"plasma_frequency_eV": 2.43, "rms_fermi_velocity_1e5_m_per_s": 5.55, "resistivity_times_mean_free_path_1e-16_ohm_m2": 47.0, "lowest_plasma_frequency_eV": 2.42, "highest_plasma_frequency_eV": 2.43, "resistivity_times_mean_free_path_along_best_axis_1e-16_ohm_m2": 46.7, "resistivity_times_mean_free_path_along_worst_axis_1e-16_ohm_m2": 47.7}, "ground_state": {"method": "r²SCAN", "program": "dft", "energy_above_hull_meV_per_atom": 3, "magnetic_order": "none"}, "notes_on_the_results": {"notes": ["The plasma frequency is 2.42 eV in the ab plane and 2.43 along c, with a root mean square of 2.43. On their own k-mesh, these sums have 0.16 states per eV and atom at the Fermi level.", "The resistivity times λ is 46.7 × 10⁻¹⁶ Ω m² in the ab plane and 47.7 along c, with a harmonic mean of 47.0."]}, "run_times": {"this_property": ["r²SCAN single point with band energies, 3 runs (5 atoms, 400 k-points): from 10 s (bands at 80 k-points) to 20 s (bands at 320 k-points) on 4 vCPUs (AMD EPYC), summing to 47 s.", "BoltzTraP2, band interpolation and Boltzmann transport, 2 runs (5 atoms, 4 bands): 3 s (213 irreducible k-points) and 4 s (80 irreducible k-points) on 4 vCPUs (AMD EPYC).", "Together these used 3.6 vCPU-minutes."]}}